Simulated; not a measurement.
{"formula": "Y3Te4", "space_group": "C2/m", "property": "electric field gradients and quadrupole couplings", "method": {"name": "r²SCAN+rVV10", "program": "dft", "known_error": "In our tests on 74 crystals, 83 quadrupole couplings of various elements lay typically 10% from the measured ones, and within 25% four times in five, though small ones can be far off."}, "notes": ["The gradients are for atoms at rest. Vzz is the tensor's principal value of largest size. A site's number counts its element's sites in the structure's order.", "Spin–orbit coupling is left out, which can move the gradients at and beside Te. In our tests it moved some heavy elements' by next to nothing, and Bi's in Bi₂Se₃ by over half."], "caution": "Some of these results are doubtful; see the notes after them.", "values": {"sites": {"Y1": {"Vzz_1e21_V_per_m2": -2.35, "asymmetry": 0.01}, "Y2": {"Vzz_1e21_V_per_m2": -0.59, "asymmetry": 0.08}, "Te1": {"Vzz_1e21_V_per_m2": 2.52, "asymmetry": 0.64, "Vzz_axis": "towards a neighbouring Y"}, "Te2": {"Vzz_1e21_V_per_m2": -4.49, "asymmetry": 0.24, "Vzz_axis": "towards a neighbouring Y"}}}, "structure": {"cell": {"a": 14.301, "b": 4.326, "c": 7.466, "beta": 100.57}, "sites": [["Y", "2a", 0, 0, 0], ["Y", "4i", 0.253, 0, 0.7457], ["Te", "4i", 0.1211, 0, 0.3774], ["Te", "4i", 0.377, 0, 0.1341]], "relaxed_in": "r²SCAN+rVV10", "starting_structure": "a guess, made by putting other elements into another crystal's structure, and relaxing or resizing it with learned potentials"}, "ground_state": {"method": "r²SCAN+rVV10", "program": "dft", "energy_above_hull_meV_per_atom": 0, "magnetic_order": "none"}, "notes_on_the_results": {"notes": ["By Löwdin's projections, Te1's p orbital along the axis of Vzz holds 1.52 electrons, and the two across it 1.55 each on average; Te2's p orbital along the axis of Vzz holds 1.56 electrons, and the two across it 1.53 each on average. These counts move charge from anions to cations, so they compare only between sites with like neighbours, and to about 0.03 electron. In our tests an imbalance of under 0.2 electron followed the gradient poorly.", "At Y1 and Y2, a coarser mesh of k-points may change the gradient by up to a quarter, or by 0.04 × 10²¹ V/m² where it is small.", "The remaining notes are on the crystal's structure and ground state.", "Only estimates put some other structures of this formula higher, so one may still be lower. They rest partly on a stored DFT result in the DFT code's r²SCAN, shifted by a fit to the scale of the DFT code's r²SCAN+rVV10, and partly on structures that a learned potential relaxed, and DFT didn't."]}, "run_times": {"this_property": ["r²SCAN+rVV10 single point with electric field gradients, 2 runs (7 atoms): 14 s (960 k-points) and 28 s (1,920 k-points) on 16 vCPUs (AMD EPYC).", "r²SCAN+rVV10 single point (7 atoms, 432 k-points): 17 s on 16 vCPUs (AMD EPYC).", "Together these used 16 vCPU-minutes."]}}